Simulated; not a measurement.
{"material": "amorphous Ge₂₆As₁₈Si₁₀S₄₆", "family": "chalcogenide glasses", "design": {"Ge": 26, "As": 18, "Sb": 0, "Si": 10, "Ga": 0, "chalcogens": {"S": 100}}, "nominal_atomic_percent": {"Ge": 26, "As": 18, "Si": 10, "S": 46.0}, "method": "One small cell of this glass, which a learned potential quenched from the melt. r²SCAN-D3 in the DFT code relaxed the atoms without spin, in a cell whose volume the potential had set, and HSE06 was run on the result. A gap lies between a cell's highest filled and lowest empty levels at Γ. The gap without tail states leaves about four orbitals per hundred atoms out of each band. The formation energy is from the elements' crystals, with no correction. The quench is many orders of magnitude faster than any real melt's, and the glass has no hydrogen or pores, so a deposited film may be denser or lighter. This composition may crystallise or unmix when it is really melted. In tests r²SCAN-D3 lowered the potential's resting cells by 20 to 75 meV/atom, so the potential's structures are approximate.", "check_against_measurements": "None of these values has been checked against measurements.", "atoms_in_the_cell": {"As": 14, "Ge": 20, "S": 36, "Si": 8}, "shows_crystalline_order": false, "formation_energy_ev_per_atom": -0.228, "r2scan_gap_ev": 0.442, "r2scan_gap_without_tail_states_ev": 1.742, "hse06_gap_ev": 0.728, "hse06_gap_without_tail_states_ev": 2.17, "relaxation": {"converged": true, "steps": 19, "energy_change_ev": -2.428, "largest_force_left_ev_per_angstrom": 0.048}, "structure_from_the_learned_potential": {"cubic_cell_side_angstrom": 12.714, "positions_angstrom": {"As": [[6.57, 8.119, 9.081], [1.215, 9.106, 7.719], [12.321, 6.038, 10.967], [3.969, 12.138, 10.44], [10.706, 6.61, 9.092], [1.388, 5.401, 9.394], [4.304, 0.979, 12.415], [5.479, 4.717, 9.627], [7.534, 5.88, 8.921], [1.744, 11.231, 11.044], [3.171, 1.19, 4.758], [2.083, 8.998, 10.082], [4.428, 6.939, 9.476], [1.481, 12.324, 5.486]], "Ge": [[2.783, 1.444, 2.194], [0.137, 6.851, 7.819], [4.419, 4.223, 7.396], [11.974, 2.346, 6.219], [5.368, 10.226, 3.532], [12.156, 0.576, 4.442], [10.72, 6.344, 5.217], [11.973, 0.834, 1.979], [6.792, 1.217, 12.487], [5.642, 8.345, 6.708], [0.333, 12.177, 9.241], [1.17, 1.173, 7.531], [7.916, 3.219, 0.851], [4.99, 12.226, 5.071], [0.489, 3.044, 9.373], [10.854, 1.929, 9.359], [8.562, 9.396, 5.401], [0.251, 3.732, 0.08], [7.588, 1.015, 10.126], [10.885, 9.374, 11.694]], "S": [[9.473, 4.734, 6.176], [7.959, 11.845, 8.846], [8.901, 9.288, 2.823], [0.36, 8.195, 11.431], [4.709, 11.412, 7.213], [7.147, 7.149, 5.249], [0.13, 5.895, 5.794], [10.603, 11.63, 4.752], [11.158, 2.474, 0.678], [7.217, 5.116, 12.357], [1.419, 2.36, 11.329], [12.154, 9.171, 2.577], [6.51, 3.858, 2.577], [5.138, 10.453, 11.423], [3.871, 4.533, 0.383], [7.057, 12.078, 1.117], [3.774, 8.734, 4.51], [7.038, 0.371, 5.632], [1.223, 12.675, 1.406], [9.905, 8.593, 9.668], [5.87, 1.611, 8.73], [3.953, 6.673, 7.224], [10.461, 6.011, 3.018], [8.939, 2.85, 10.072], [11.248, 0.041, 10.498], [5.619, 7.29, 1.83], [10.113, 7.462, 0.143], [12.195, 10.471, 8.037], [2.06, 7.028, 1.949], [6.248, 4.001, 6.0], [3.788, 5.222, 3.935], [10.489, 11.97, 1.278], [10.545, 8.396, 5.975], [1.266, 3.468, 2.383], [3.787, 10.77, 1.919], [10.297, 1.238, 7.274]], "Si": [[10.626, 10.637, 2.889], [5.094, 11.598, 0.516], [7.541, 5.529, 6.568], [5.768, 5.246, 1.155], [2.702, 4.996, 2.114], [3.877, 7.18, 3.104], [10.475, 7.931, 2.136], [6.432, 12.619, 7.604]]}}, "structure_relaxed_by_dft": {"cubic_cell_side_angstrom": 12.714, "positions_angstrom": {"As": [[7.054, 8.326, 9.243], [1.308, 9.026, 7.743], [12.021, 5.891, 10.735], [3.594, 11.973, 10.641], [10.613, 6.838, 8.856], [1.14, 5.285, 9.167], [4.016, 0.934, 12.547], [6.157, 4.839, 9.972], [7.88, 6.117, 8.833], [1.388, 10.951, 11.013], [3.172, 1.262, 4.503], [1.89, 8.706, 10.144], [4.973, 7.01, 9.86], [1.184, 0.102, 5.361]], "Ge": [[2.765, 0.732, 2.074], [0.109, 6.83, 7.555], [4.87, 4.036, 7.932], [11.784, 2.633, 6.096], [5.181, 10.04, 3.694], [11.822, 1.005, 4.232], [10.81, 6.542, 4.949], [11.847, 0.955, 1.755], [6.581, 1.373, 0.072], [5.666, 8.526, 6.897], [0.378, 12.159, 9.078], [1.773, 1.206, 7.774], [8.272, 2.987, 1.341], [4.589, 12.033, 5.228], [0.378, 2.898, 9.068], [10.736, 1.898, 9.199], [8.396, 9.313, 5.371], [0.576, 3.786, 12.606], [7.283, 1.119, 10.3], [10.961, 9.487, 11.569]], "S": [[9.741, 4.821, 5.924], [7.592, 11.99, 8.987], [8.732, 9.505, 2.806], [0.135, 7.915, 11.477], [4.249, 11.5, 7.484], [7.136, 7.191, 5.362], [0.235, 6.152, 5.405], [10.507, 11.865, 4.631], [11.315, 2.701, 0.518], [7.879, 4.976, 0.206], [1.435, 2.317, 10.997], [11.955, 9.387, 2.354], [6.87, 3.709, 3.036], [4.968, 10.367, 11.511], [4.537, 4.234, 0.539], [6.912, 12.106, 1.251], [3.608, 8.469, 4.512], [6.586, 0.334, 5.771], [0.939, 12.438, 1.266], [10.131, 8.904, 9.395], [5.417, 1.698, 9.008], [4.246, 6.817, 7.686], [10.31, 6.217, 2.807], [8.862, 2.762, 10.094], [11.16, 12.663, 10.191], [5.827, 7.138, 2.068], [9.735, 7.811, 12.675], [12.408, 10.534, 7.632], [2.317, 6.608, 1.741], [6.585, 3.829, 6.374], [3.891, 4.947, 4.007], [10.236, 12.205, 1.141], [10.496, 8.523, 5.822], [1.668, 3.053, 1.981], [3.684, 10.834, 2.04], [10.237, 1.334, 7.09]], "Si": [[10.454, 10.887, 2.78], [5.006, 11.589, 0.548], [7.802, 5.5, 6.525], [6.262, 5.082, 1.552], [3.085, 4.634, 2.05], [3.949, 6.917, 3.13], [10.267, 8.156, 1.959], [6.0, 0.011, 7.77]]}}, "run_times": ["a learned potential's quench at 0.5 K/ps in LAMMPS, 4 melts to a run, 4 runs (400 atoms): 5,071 to 6,707 s each on 4 vCPUs (AMD EPYC, Intel Xeon).", "a learned potential's quench of 6 small cells in LAMMPS (80 atoms): 286 s on 4 vCPUs (AMD EPYC).", "r²SCAN-D3 relaxation, 6 runs (78 to 80 atoms): 47 to 226 s each on 16 vCPUs (AMD EPYC, Intel Xeon).", "r²SCAN-D3 single point, 6 runs (78 to 80 atoms): 17 to 38 s each on 16 vCPUs (AMD EPYC, Intel Xeon).", "HSE06 single point, 6 runs (78 to 80 atoms): 23 to 70 s each on 16 vCPUs (AMD EPYC, Intel Xeon)."]}